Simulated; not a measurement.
{"series": "Mg clusters on Ir(111)", "what_changes": "the number of atoms", "about": "These values are gathered from the members' own records, and the series may have further members that aren't given here. A pair of members is compared in the methods that have both. The methods disagree on it if two put it in opposite orders, each by more than any stated margin, and it's otherwise too close to tell if one is within that margin. Signs are counted likewise. A percentage is null where the mean size is within the margin. Agreement between methods doesn't show that they're right.", "quantities": [{"quantity": "binding of the last atom, against a lone adatom, in eV", "methods_and_checks": ["Slab DFT in our DFT code, on the lowest flat and heaped clusters that a search with learned potentials and DFT found. Each semilocal method relaxed those, and any hybrid's or VASP's values are single points. A positive binding is a gain. One that breaks or much stretches a bond of the slab counts as reacted, and is used only where no other was found, or where most clusters react. A cluster is heaped if an atom sits on top of others, or stands over 1.2 Å above one and clearly further from the slab, so an upright one counts. Any other is called flat, and can be tilted, puckered or even three-dimensional. Either may be a saddle. This method missed our own marks against measurements. In r²SCAN+rVV10, dimers' binding on metals had a median error of 47% (0.09 eV; always guessing the measured median gives 34%), too strong in 6 of 14, with the right sign in 10 of 11 changes over 0.1 eV. Lone atoms' binding, nearly all on metals, had a median error of 26% (0.53 eV; always guessing the measured median gives 15%), too strong in 21 of 26, with the right sign in 48 of 62 changes over 0.1 eV. Whether the flat cluster of six is the lower gave the observed wetting in 50 of 59 pairs, and wrongly said 'wets' in 9 and 'does not wet' in 0, while guessing that metals alone are wetted gets 50. No nitride, silica or passivated face was among these. The search can miss a form's lowest cluster, and the slab, its mesh or a sheet's cell can be too small. A search of twice the effort from another seed, on 25 random pairs whose surface mostly stays intact, ended over 0.1 eV lower for 8 of 129 structures and as much higher for 1 (by at most 1.2 eV, or 11% of that one's binding against free atoms). It found 6 forms that the first hadn't, and missed 3. With a denser mesh (and a metal one layer thicker) or a wider sheet, the binding per atom of 12 clusters of four against free atoms moved by at most 0.09 eV (2%). Heaped less flat moved by at most 0.11 eV (10% of its mean size), but for one case whose new search missed the lowest heap, by 2.0 eV."], "members": [{"member": "2 atoms", "r²SCAN+rVV10": -0.19, "RPBE": -0.14, "PBEsol": -0.21}, {"member": "3 atoms", "r²SCAN+rVV10": -0.05, "RPBE": 0.02, "PBEsol": -0.08}, {"member": "4 atoms", "r²SCAN+rVV10": -0.28, "RPBE": -0.2, "PBEsol": -0.27}, {"member": "5 atoms", "r²SCAN+rVV10": -0.17, "RPBE": -0.09, "PBEsol": -0.18}, {"member": "6 atoms", "r²SCAN+rVV10": -0.22, "RPBE": -0.13, "PBEsol": -0.23}], "agreement": {"margin": 0.05, "all methods": {"on_each_member's_sign": {"agree": 4, "disagree": 0, "too_close_to_tell": 1}, "on_each_pair's_order": {"agree": 6, "disagree": 0, "too_close_to_tell": 4}}, "RPBE against r²SCAN+rVV10": {"on_each_member's_sign": {"agree": 4, "disagree": 0, "too_close_to_tell": 1}, "on_each_pair's_order": {"agree": 7, "disagree": 0, "too_close_to_tell": 3}, "mean_difference": 0.074, "mean_absolute_difference_as_percent_of_the_mean_size": 40.7, "mean_absolute_difference_in_changes_between_members_as_percent_of_their_mean_size": 17.6}, "PBEsol against r²SCAN+rVV10": {"on_each_member's_sign": {"agree": 4, "disagree": 0, "too_close_to_tell": 1}, "on_each_pair's_order": {"agree": 6, "disagree": 0, "too_close_to_tell": 4}, "mean_difference": -0.012, "mean_absolute_difference_as_percent_of_the_mean_size": 8.8, "mean_absolute_difference_in_changes_between_members_as_percent_of_their_mean_size": 17.6}}}, {"quantity": "energy per atom over the bulk metal, in eV", "methods_and_checks": ["Slab DFT in our DFT code, on the lowest flat and heaped clusters that a search with learned potentials and DFT found. Each semilocal method relaxed those, and any hybrid's or VASP's values are single points. A positive binding is a gain. One that breaks or much stretches a bond of the slab counts as reacted, and is used only where no other was found, or where most clusters react. A cluster is heaped if an atom sits on top of others, or stands over 1.2 Å above one and clearly further from the slab, so an upright one counts. Any other is called flat, and can be tilted, puckered or even three-dimensional. Either may be a saddle. This method missed our own marks against measurements. In r²SCAN+rVV10, dimers' binding on metals had a median error of 47% (0.09 eV; always guessing the measured median gives 34%), too strong in 6 of 14, with the right sign in 10 of 11 changes over 0.1 eV. Lone atoms' binding, nearly all on metals, had a median error of 26% (0.53 eV; always guessing the measured median gives 15%), too strong in 21 of 26, with the right sign in 48 of 62 changes over 0.1 eV. Whether the flat cluster of six is the lower gave the observed wetting in 50 of 59 pairs, and wrongly said 'wets' in 9 and 'does not wet' in 0, while guessing that metals alone are wetted gets 50. No nitride, silica or passivated face was among these. The search can miss a form's lowest cluster, and the slab, its mesh or a sheet's cell can be too small. A search of twice the effort from another seed, on 25 random pairs whose surface mostly stays intact, ended over 0.1 eV lower for 8 of 129 structures and as much higher for 1 (by at most 1.2 eV, or 11% of that one's binding against free atoms). It found 6 forms that the first hadn't, and missed 3. With a denser mesh (and a metal one layer thicker) or a wider sheet, the binding per atom of 12 clusters of four against free atoms moved by at most 0.09 eV (2%). Heaped less flat moved by at most 0.11 eV (10% of its mean size), but for one case whose new search missed the lowest heap, by 2.0 eV."], "members": [{"member": "2 atoms", "r²SCAN+rVV10": -1.08, "RPBE": -0.78, "PBEsol": -1.0}, {"member": "3 atoms", "r²SCAN+rVV10": -1.1, "RPBE": -0.82, "PBEsol": -1.0}, {"member": "4 atoms", "r²SCAN+rVV10": -1.05, "RPBE": -0.77, "PBEsol": -0.96}, {"member": "5 atoms", "r²SCAN+rVV10": -1.04, "RPBE": -0.77, "PBEsol": -0.95}, {"member": "6 atoms", "r²SCAN+rVV10": -1.02, "RPBE": -0.76, "PBEsol": -0.94}], "agreement": {"margin": 0.04, "all methods": {"on_each_member's_sign": {"agree": 5, "disagree": 0}, "on_each_pair's_order": {"agree": 2, "disagree": 0, "too_close_to_tell": 8}}, "RPBE against r²SCAN+rVV10": {"on_each_member's_sign": {"agree": 5, "disagree": 0}, "on_each_pair's_order": {"agree": 3, "disagree": 0, "too_close_to_tell": 7}, "mean_difference": 0.278, "mean_absolute_difference_as_percent_of_the_mean_size": 26.3, "mean_absolute_difference_in_changes_between_members_as_percent_of_their_mean_size": 45.0}, "PBEsol against r²SCAN+rVV10": {"on_each_member's_sign": {"agree": 5, "disagree": 0}, "on_each_pair's_order": {"agree": 3, "disagree": 0, "too_close_to_tell": 7}, "mean_difference": 0.088, "mean_absolute_difference_as_percent_of_the_mean_size": 8.3, "mean_absolute_difference_in_changes_between_members_as_percent_of_their_mean_size": 25.0}}}, {"quantity": "heaped less flat, for the whole cluster (positive if flat is lower), in eV", "methods_and_checks": ["Slab DFT in our DFT code, on the lowest flat and heaped clusters that a search with learned potentials and DFT found. Each semilocal method relaxed those, and any hybrid's or VASP's values are single points. A positive binding is a gain. One that breaks or much stretches a bond of the slab counts as reacted, and is used only where no other was found, or where most clusters react. A cluster is heaped if an atom sits on top of others, or stands over 1.2 Å above one and clearly further from the slab, so an upright one counts. Any other is called flat, and can be tilted, puckered or even three-dimensional. Either may be a saddle. This method missed our own marks against measurements. In r²SCAN+rVV10, dimers' binding on metals had a median error of 47% (0.09 eV; always guessing the measured median gives 34%), too strong in 6 of 14, with the right sign in 10 of 11 changes over 0.1 eV. Lone atoms' binding, nearly all on metals, had a median error of 26% (0.53 eV; always guessing the measured median gives 15%), too strong in 21 of 26, with the right sign in 48 of 62 changes over 0.1 eV. Whether the flat cluster of six is the lower gave the observed wetting in 50 of 59 pairs, and wrongly said 'wets' in 9 and 'does not wet' in 0, while guessing that metals alone are wetted gets 50. No nitride, silica or passivated face was among these. The search can miss a form's lowest cluster, and the slab, its mesh or a sheet's cell can be too small. A search of twice the effort from another seed, on 25 random pairs whose surface mostly stays intact, ended over 0.1 eV lower for 8 of 129 structures and as much higher for 1 (by at most 1.2 eV, or 11% of that one's binding against free atoms). It found 6 forms that the first hadn't, and missed 3. With a denser mesh (and a metal one layer thicker) or a wider sheet, the binding per atom of 12 clusters of four against free atoms moved by at most 0.09 eV (2%). Heaped less flat moved by at most 0.11 eV (10% of its mean size), but for one case whose new search missed the lowest heap, by 2.0 eV."], "members": [{"member": "4 atoms", "r²SCAN+rVV10": 1.95, "RPBE": 1.51, "PBEsol": 1.83}, {"member": "5 atoms", "r²SCAN+rVV10": 1.34, "RPBE": 0.98, "PBEsol": 1.22}, {"member": "6 atoms", "r²SCAN+rVV10": 1.37, "RPBE": 1.05, "PBEsol": 1.26}], "agreement": {"margin": 0.05, "all methods": {"on_each_member's_sign": {"agree": 3, "disagree": 0}, "on_each_pair's_order": {"agree": 2, "disagree": 0, "too_close_to_tell": 1}}, "RPBE against r²SCAN+rVV10": {"on_each_member's_sign": {"agree": 3, "disagree": 0}, "on_each_pair's_order": {"agree": 2, "disagree": 0, "too_close_to_tell": 1}, "mean_difference": -0.373, "mean_absolute_difference_as_percent_of_the_mean_size": 24.0, "mean_absolute_difference_in_changes_between_members_as_percent_of_their_mean_size": 19.7}, "PBEsol against r²SCAN+rVV10": {"on_each_member's_sign": {"agree": 3, "disagree": 0}, "on_each_pair's_order": {"agree": 2, "disagree": 0, "too_close_to_tell": 1}, "mean_difference": -0.117, "mean_absolute_difference_as_percent_of_the_mean_size": 7.5, "mean_absolute_difference_in_changes_between_members_as_percent_of_their_mean_size": 1.6}}}]}